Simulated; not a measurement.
{"material": "P3₁21 GaAsO₄(0001) on P6₃/mmc MoS₂(0001)", "family": "junctions of semiconductors and insulators", "design": {"substrate": "MoS2", "film": "GaAsO4", "fit": 1}, "method": "One abrupt interface between two stoichiometric slabs in vacuum, at 0 K, with the film strained to the substrate. Indices are on the axes of each space group's standard setting. Each crystal was relaxed beforehand in r²SCAN+rVV10 in VASP. The learned potential PET-MAD ranked its faces and endings, and with D3 chose the arrangement, and but for magnetic metals and some other magnets set the film's thinning and inner displacements and each slab's far face, which DFT holds as they are. r²SCAN+rVV10 in our DFT code (PAW, 480 eV, dipole correction) relaxed up to 6 Å on each side of the interface, and the same atoms of each slab alone, for up to three pairs of endings. The values are those of the pair with the highest work of separation less the cost of its two cuts, which is the potential's less what the bare slabs gain in DFT. Band edges are those of the unstrained bulk crystals in HSE06, plus any spin–orbit shift from r²SCAN in VASP, lined up by the atoms' potentials in each slab's middle, and followed to the interface along any field there.", "check_against_measurements": {"summary": "The valence offsets were compared with published measurements on 103 pairs, whatever face was measured, and the conduction offsets on 40, many of them derived from measured gaps. They were 0.91 and 0.93 eV off (root mean square). Half of the valence offsets were within 0.38 eV, but 19 missed by over 1 eV, and the worst by 3.9 eV. Sorted afterwards, those with a face that is said to be made neutral by a partly filled plane, or with a warning of a field, did no better than predicting no change, and those with a gap of over 6 eV were about 1.2 eV off. The work and the dipole are unchecked. About a fifth of the library was added after this comparison: most of its magnets, ordered alloys and semimetals, every crystal of over 24 atoms, and those with Pr, Nd or a noble gas.", "properties": {"valence offset": {"bar": "missed, with a mean error in a change of 0.92 eV, against a bar of 0.35 and 1.76 for predicting no change", "least_change_taken_as_resolved": "0.95 eV"}, "conduction offset": {"bar": "missed, with a mean error in a change of 0.70 eV, against a bar of 0.35 and 1.42 for predicting no change", "least_change_taken_as_resolved": "0.95 eV"}}}, "warnings": ["Nothing tests how far the two crystals would react in time, or whether this interface could be grown. Other faces, endings or oxygen contents can give very different values."], "caution": "Some of these results are doubtful; see the notes after them.", "substrate": {"formula": "MoS2", "space_group": "P6_3/mmc", "lattice_lengths_A": [3.175, 3.175, 12.402], "face": "(0001)", "cells_in_the_ending": 1, "outer_planes_before_relaxing": "S, Mo at 1.6 Å", "on_the_relaxed_bare_face": "each element's outermost atom lies at a depth of 0.0 Å for S and 1.6 Å for Mo", "hse06_gap_eV": 1.45, "r2scan_rvv10_gap_without_spin_orbit_coupling_eV": 1.01, "spin_orbit_coupling_included": true, "bare_ionisation_energy_eV": 5.73, "bare_electron_affinity_eV": 4.29}, "film": {"formula": "GaAsO4", "space_group": "P3_121", "lattice_lengths_A": [4.926, 4.926, 11.423], "face": "(0001)", "cells_in_the_ending": 4, "outer_planes_before_relaxing": "Ga₂, O₄ at 0.5 Å, O₄ at 1.5 Å, As₄ at 1.9 Å", "on_the_relaxed_bare_face": "each element's outermost atom lies at a depth of 0.0 Å for O, 0.7 Å for Ga and 1.2 Å for As", "note": "The lattice lengths are the unstrained crystal's, and the bare levels the strained film's.", "hse06_gap_eV": 5.31, "r2scan_rvv10_gap_without_spin_orbit_coupling_eV": 4.0, "spin_orbit_coupling_included": true, "bare_ionisation_energy_eV": 9.01, "bare_electron_affinity_eV": 3.7}, "fit": "4 cells of GaAsO₄(0001) on 9 of MoS₂(0001), with [1-210] along [11-20], in 78.6 Å² and 228 atoms; the film is strained by −3.3% and −3.3% in the plane and +3.3% along its normal", "values": {"work_of_separation_J_per_m2": 0.3, "shortest_distance_across_A": 2.85}, "standard_errors": {}, "definitions": {"work_of_separation_J_per_m2": "The energy to part the interface into two relaxed slabs, with the film still strained.", "shortest_distance_across_A": "The shortest distance between an atom of the substrate and one of the film.", "standard_errors": "Rough allowances for tied endings, a field in a slab, charge in r²SCAN's bands or a semimetal's gap on the k-mesh. They aren't statistical, and leave out the method's own error."}, "search": ["the learned potential PET-MAD, with D3's dispersion, relaxed 32 placings, and has a work of separation of 0.38 J/m² for this one", "MoS₂ ends, before relaxing and in one cell of its face, in S, Mo at 1.6 Å", "GaAsO₄(0001) is made neutral by a partly filled outer plane, and ends, before relaxing and in 4 cells of its face, in Ga₂, O₄ at 0.5 Å, O₄ at 1.5 Å, As₄ at 1.9 Å", "GaAsO₄ is chiral, and the search may have laid it in either hand"], "bonding": "shortest distance across 2.85 Å (O–S, the film's atom first); contacts within 1.17 times their covalent radii and 0.7 Å of both atoms' shortest: none", "structure": {"cell_A": [[9.524, 0.0, 0.0], [-4.762, 8.248, 0.0], [0.0, 0.0, 56.0]], "symbols": "S Mo S S Mo S S Mo S S Mo S S Mo S S Mo S S Mo S S Mo S S Mo S S Mo S S Mo S S Mo S S Mo S S Mo S S Mo S S Mo S S Mo S S Mo S S Mo S S Mo S S Mo S S Mo S S Mo S S Mo S S Mo S S Mo S S Mo S S Mo S S Mo S S Mo S S Mo S S Mo S S Mo S S Mo S S Mo S S Mo S Ga Ga O O O O O O O O As As As As O O O O O O O O Ga Ga Ga Ga O O O O O O O O As As As As O O O O O O O O Ga Ga Ga Ga O O O O O O O O As As As As O O O O O O O O Ga Ga Ga Ga O O O O O O O O As As As As O O O O O O O O Ga Ga Ga Ga O O O O O O O O As As As As O O O O O O O O Ga Ga", "substrate_atoms": 108, "positions_from_the_learned_potential_A": [[1.59, 0.92, 6.72], [-0.0, 1.83, 8.27], [1.59, 0.92, 9.83], [-0.0, 1.83, 12.88], [1.59, 0.92, 14.43], [-0.0, 1.83, 15.99], [1.59, 0.92, 19.08], [-0.0, 1.83, 20.63], [1.59, 0.92, 22.19], [0.02, 1.85, 25.23], [1.61, 0.93, 26.78], [0.02, 1.85, 28.35], [-0.0, 3.67, 6.72], [-1.59, 4.58, 8.27], [-0.0, 3.67, 9.83], [-1.59, 4.58, 12.88], [-0.0, 3.67, 14.43], [-1.59, 4.58, 15.99], [-0.0, 3.67, 19.08], [-1.59, 4.58, 20.63], [-0.0, 3.67, 22.19], [-1.57, 4.6, 25.23], [0.03, 3.68, 26.79], [-1.57, 4.61, 28.33], [-1.59, 6.42, 6.72], [-3.18, 7.33, 8.27], [-1.59, 6.42, 9.83], [-3.17, 7.33, 12.88], [-1.59, 6.42, 14.43], [-3.17, 7.33, 15.99], [-1.59, 6.42, 19.08], [-3.17, 7.33, 20.63], [-1.59, 6.42, 22.19], [-3.14, 7.36, 25.21], [-1.57, 6.44, 26.78], [-3.16, 7.35, 28.33], [4.76, 0.92, 6.72], [3.17, 1.83, 8.27], [4.76, 0.92, 9.83], [3.17, 1.83, 12.88], [4.76, 0.92, 14.43], [3.17, 1.83, 15.99], [4.76, 0.92, 19.08], [3.17, 1.83, 20.63], [4.76, 0.92, 22.19], [3.19, 1.84, 25.21], [4.78, 0.94, 26.77], [3.19, 1.87, 28.32], [3.17, 3.67, 6.72], [1.59, 4.58, 8.27], [3.17, 3.67, 9.83], [1.59, 4.58, 12.88], [3.17, 3.67, 14.43], [1.59, 4.58, 15.99], [3.17, 3.67, 19.08], [1.59, 4.58, 20.63], [3.17, 3.67, 22.19], [1.59, 4.6, 25.2], [3.19, 3.69, 26.74], [1.63, 4.6, 28.32], [1.59, 6.42, 6.72], [-0.0, 7.33, 8.27], [1.59, 6.42, 9.83], [-0.0, 7.33, 12.88], [1.59, 6.42, 14.43], [-0.0, 7.33, 15.99], [1.59, 6.42, 19.08], [-0.0, 7.33, 20.63], [1.59, 6.42, 22.19], [0.02, 7.35, 25.22], [1.62, 6.43, 26.76], [0.04, 7.34, 28.32], [7.94, 0.92, 6.72], [6.35, 1.83, 8.27], [7.93, 0.92, 9.83], [6.35, 1.83, 12.88], [7.94, 0.92, 14.43], [6.35, 1.83, 15.99], [7.94, 0.92, 19.08], [6.35, 1.83, 20.63], [7.94, 0.92, 22.19], [6.37, 1.85, 25.23], [7.96, 0.93, 26.79], [6.36, 1.86, 28.34], [6.35, 3.67, 6.72], [4.76, 4.58, 8.27], [6.35, 3.67, 9.83], [4.76, 4.58, 12.88], [6.35, 3.67, 14.43], [4.76, 4.58, 15.99], [6.35, 3.67, 19.08], [4.76, 4.58, 20.63], [6.35, 3.67, 22.19], [4.79, 4.6, 25.2], [6.35, 3.69, 26.78], [4.75, 4.61, 28.3], [4.76, 6.42, 6.72], [3.17, 7.33, 8.27], [4.76, 6.42, 9.83], [3.17, 7.33, 12.88], [4.76, 6.42, 14.43], [3.17, 7.33, 15.99], [4.76, 6.42, 19.08], [3.17, 7.33, 20.63], [4.76, 6.42, 22.19], [3.2, 7.36, 25.21], [4.79, 6.43, 26.75], [3.21, 7.33, 28.32], [-2.59, 7.02, 48.0], [2.13, 6.93, 48.06], [3.6, 3.5, 49.27], [-3.8, 7.99, 49.12], [0.94, 7.97, 49.12], [-1.65, 3.62, 49.28], [1.43, 5.16, 48.26], [8.0, 0.33, 47.98], [3.27, 0.38, 47.98], [6.06, 5.33, 47.87], [2.88, 4.26, 48.05], [0.13, 0.43, 47.83], [4.93, 0.45, 47.83], [-2.07, 4.33, 47.9], [3.61, 5.89, 47.51], [0.71, 1.91, 47.29], [5.49, 1.9, 47.27], [-1.13, 5.89, 47.49], [3.0, 3.48, 46.53], [-3.92, 7.61, 46.57], [0.87, 7.55, 46.62], [-1.76, 3.5, 46.45], [2.03, 2.05, 45.97], [4.62, 6.13, 46.0], [-0.18, 6.16, 45.92], [6.79, 2.06, 45.93], [5.57, 4.77, 45.32], [3.12, 0.7, 45.31], [7.87, 0.73, 45.3], [0.8, 4.77, 45.34], [1.16, 2.34, 44.36], [3.55, 6.5, 44.49], [-1.24, 6.48, 44.44], [5.91, 2.33, 44.34], [5.29, 3.84, 43.95], [-1.86, 7.97, 43.95], [2.91, 7.97, 43.95], [0.52, 3.84, 43.95], [3.69, 3.55, 43.51], [-3.45, 7.67, 43.51], [1.31, 7.67, 43.51], [-1.07, 3.55, 43.51], [1.19, 4.52, 42.56], [8.33, 0.4, 42.56], [3.57, 0.4, 42.56], [5.95, 4.52, 42.56], [2.91, 4.26, 42.01], [0.53, 0.13, 42.01], [5.29, 0.13, 42.01], [-1.85, 4.26, 42.01], [3.58, 5.85, 41.43], [1.2, 1.73, 41.43], [5.96, 1.73, 41.43], [-1.18, 5.85, 41.43], [3.04, 3.34, 40.42], [-4.1, 7.47, 40.42], [0.66, 7.47, 40.42], [-1.72, 3.34, 40.42], [2.09, 2.01, 40.02], [4.47, 6.14, 40.02], [-0.29, 6.14, 40.02], [6.85, 2.01, 40.02], [5.52, 4.9, 39.58], [3.14, 0.78, 39.58], [7.91, 0.78, 39.58], [0.76, 4.9, 39.58], [1.17, 2.25, 38.63], [3.55, 6.37, 38.63], [-1.21, 6.37, 38.63], [5.93, 2.25, 38.63], [5.3, 3.87, 38.07], [-1.84, 8.0, 38.07], [2.92, 8.0, 38.07], [0.54, 3.87, 38.07], [3.58, 3.65, 37.5], [-3.56, 7.77, 37.5], [1.2, 7.77, 37.5], [-1.18, 3.65, 37.5], [1.27, 4.45, 36.49], [8.41, 0.32, 36.49], [3.65, 0.32, 36.49], [6.03, 4.45, 36.49], [2.89, 4.28, 36.09], [0.51, 0.16, 36.09], [5.27, 0.16, 36.09], [-1.87, 4.28, 36.09], [3.49, 5.77, 35.62], [1.11, 1.65, 35.63], [5.74, 1.64, 35.45], [-1.4, 5.77, 35.46], [3.18, 3.3, 34.73], [-3.99, 7.43, 34.72], [0.84, 7.24, 34.95], [-1.55, 3.14, 34.92], [2.21, 1.86, 34.18], [4.52, 6.04, 34.13], [-0.26, 6.16, 34.01], [6.87, 2.04, 34.0], [5.46, 4.6, 33.44], [3.11, 0.39, 33.5], [7.81, 0.5, 33.61], [0.7, 4.62, 33.64], [1.23, 2.18, 32.61], [3.46, 6.29, 32.6], [-1.56, 6.22, 32.5], [5.56, 2.15, 32.52], [4.98, 3.78, 32.02], [-2.23, 7.84, 32.09], [2.55, 7.66, 32.42], [0.28, 3.53, 32.44], [3.5, 3.58, 31.41], [-3.76, 7.63, 31.62], [0.85, 7.31, 32.49], [-1.42, 3.15, 32.44], [0.11, 4.4, 30.96], [7.08, 0.29, 30.95], [3.57, 0.22, 30.86], [6.1, 4.34, 30.82], [5.25, 0.61, 31.42], [-1.73, 4.69, 31.34]], "relaxed_positions_A": [[1.59, 0.92, 6.72], [-0.0, 1.83, 8.27], [1.59, 0.92, 9.83], [0.0, 1.83, 12.88], [1.59, 0.92, 14.43], [0.0, 1.83, 15.99], [1.59, 0.92, 19.08], [0.0, 1.83, 20.63], [1.59, 0.92, 22.19], [0.0, 1.86, 25.28], [1.6, 0.94, 26.83], [0.01, 1.86, 28.39], [-0.0, 3.67, 6.72], [-1.59, 4.58, 8.27], [-0.0, 3.67, 9.83], [-1.59, 4.58, 12.88], [0.0, 3.67, 14.43], [-1.59, 4.58, 15.99], [0.0, 3.67, 19.08], [-1.59, 4.58, 20.63], [0.0, 3.67, 22.19], [-1.58, 4.61, 25.29], [0.01, 3.69, 26.84], [-1.59, 4.62, 28.39], [-1.59, 6.42, 6.72], [-3.18, 7.33, 8.27], [-1.59, 6.42, 9.83], [-3.17, 7.33, 12.88], [-1.59, 6.42, 14.43], [-3.17, 7.33, 15.99], [-1.59, 6.42, 19.08], [-3.17, 7.33, 20.63], [-1.59, 6.42, 22.19], [-3.15, 7.37, 25.26], [-1.58, 6.45, 26.83], [-3.17, 7.36, 28.37], [4.76, 0.92, 6.72], [3.17, 1.83, 8.27], [4.76, 0.92, 9.83], [3.17, 1.83, 12.88], [4.76, 0.92, 14.43], [3.17, 1.83, 15.99], [4.76, 0.92, 19.08], [3.17, 1.83, 20.63], [4.76, 0.92, 22.19], [3.18, 1.85, 25.25], [4.77, 0.94, 26.82], [3.18, 1.88, 28.36], [3.17, 3.67, 6.72], [1.59, 4.58, 8.27], [3.17, 3.67, 9.83], [1.59, 4.58, 12.88], [3.17, 3.67, 14.43], [1.59, 4.58, 15.99], [3.17, 3.67, 19.08], [1.59, 4.58, 20.63], [3.17, 3.67, 22.19], [1.58, 4.6, 25.25], [3.18, 3.7, 26.79], [1.62, 4.61, 28.36], [1.59, 6.42, 6.72], [-0.0, 7.33, 8.27], [1.59, 6.42, 9.83], [0.0, 7.33, 12.88], [1.59, 6.42, 14.43], [0.0, 7.33, 15.99], [1.59, 6.42, 19.08], [0.0, 7.33, 20.63], [1.59, 6.42, 22.19], [0.01, 7.36, 25.26], [1.61, 6.44, 26.8], [0.04, 7.35, 28.36], [7.94, 0.92, 6.72], [6.35, 1.83, 8.27], [7.93, 0.92, 9.83], [6.35, 1.83, 12.88], [7.94, 0.92, 14.43], [6.35, 1.83, 15.99], [7.94, 0.92, 19.08], [6.35, 1.83, 20.63], [7.94, 0.92, 22.19], [6.36, 1.86, 25.28], [7.95, 0.94, 26.83], [6.34, 1.86, 28.39], [6.35, 3.67, 6.72], [4.76, 4.58, 8.27], [6.35, 3.67, 9.83], [4.76, 4.58, 12.88], [6.35, 3.67, 14.43], [4.76, 4.58, 15.99], [6.35, 3.67, 19.08], [4.76, 4.58, 20.63], [6.35, 3.67, 22.19], [4.78, 4.61, 25.24], [6.34, 3.7, 26.83], [4.73, 4.62, 28.34], [4.76, 6.42, 6.72], [3.17, 7.33, 8.27], [4.76, 6.42, 9.83], [3.17, 7.33, 12.88], [4.76, 6.42, 14.43], [3.17, 7.33, 15.99], [4.76, 6.42, 19.08], [3.17, 7.33, 20.63], [4.76, 6.42, 22.19], [3.19, 7.37, 25.25], [4.77, 6.44, 26.79], [3.2, 7.34, 28.36], [-2.57, 7.02, 47.98], [2.15, 6.93, 48.05], [3.62, 3.5, 49.26], [-3.77, 7.99, 49.1], [0.97, 7.97, 49.1], [-1.63, 3.63, 49.27], [1.45, 5.17, 48.24], [8.02, 0.33, 47.96], [3.29, 0.39, 47.96], [6.08, 5.33, 47.86], [2.9, 4.26, 48.03], [0.15, 0.43, 47.81], [4.95, 0.45, 47.81], [-2.05, 4.33, 47.88], [3.64, 5.89, 47.49], [0.73, 1.91, 47.28], [5.51, 1.9, 47.25], [-1.11, 5.89, 47.47], [3.03, 3.48, 46.52], [-3.9, 7.61, 46.55], [0.9, 7.55, 46.6], [-1.73, 3.5, 46.43], [2.05, 2.05, 45.95], [4.65, 6.13, 45.98], [-0.16, 6.16, 45.9], [6.81, 2.06, 45.91], [5.59, 4.77, 45.3], [3.15, 0.7, 45.29], [7.9, 0.73, 45.28], [0.82, 4.77, 45.32], [1.18, 2.34, 44.34], [3.57, 6.5, 44.47], [-1.22, 6.48, 44.42], [5.94, 2.33, 44.32], [5.31, 3.84, 43.94], [-1.83, 7.97, 43.94], [2.93, 7.97, 43.94], [0.55, 3.84, 43.94], [3.71, 3.55, 43.5], [-3.43, 7.67, 43.5], [1.33, 7.67, 43.5], [-1.05, 3.55, 43.5], [1.21, 4.52, 42.54], [8.36, 0.4, 42.54], [3.6, 0.4, 42.54], [5.98, 4.52, 42.54], [2.93, 4.26, 41.99], [0.55, 0.13, 41.99], [5.32, 0.13, 41.99], [-1.83, 4.26, 41.99], [3.6, 5.86, 41.41], [1.22, 1.73, 41.41], [5.98, 1.73, 41.41], [-1.16, 5.86, 41.41], [3.06, 3.34, 40.4], [-4.08, 7.47, 40.4], [0.68, 7.47, 40.4], [-1.7, 3.34, 40.4], [2.11, 2.01, 40.01], [4.49, 6.14, 40.01], [-0.27, 6.14, 40.01], [6.87, 2.01, 40.01], [5.55, 4.9, 39.56], [3.17, 0.78, 39.56], [7.93, 0.78, 39.56], [0.79, 4.9, 39.56], [1.19, 2.25, 38.61], [3.57, 6.37, 38.61], [-1.19, 6.37, 38.61], [5.95, 2.25, 38.61], [5.32, 3.87, 38.06], [-1.82, 8.0, 38.06], [2.94, 8.0, 38.06], [0.56, 3.87, 38.06], [3.6, 3.65, 37.48], [-3.54, 7.77, 37.48], [1.22, 7.77, 37.48], [-1.16, 3.65, 37.48], [1.29, 4.45, 36.48], [8.43, 0.32, 36.48], [3.67, 0.32, 36.48], [6.05, 4.45, 36.48], [2.91, 4.28, 36.07], [0.53, 0.16, 36.07], [5.29, 0.16, 36.07], [-1.85, 4.28, 36.07], [3.52, 5.78, 35.61], [1.15, 1.65, 35.63], [5.76, 1.63, 35.43], [-1.39, 5.76, 35.43], [3.21, 3.29, 34.73], [-3.96, 7.42, 34.71], [0.86, 7.21, 34.96], [-1.52, 3.11, 34.93], [2.24, 1.85, 34.17], [4.54, 6.04, 34.11], [-0.25, 6.16, 33.97], [6.9, 2.05, 33.97], [5.47, 4.58, 33.46], [3.12, 0.36, 33.5], [7.82, 0.48, 33.61], [0.7, 4.61, 33.66], [1.21, 2.15, 32.64], [3.45, 6.27, 32.6], [-1.55, 6.19, 32.47], [5.57, 2.13, 32.52], [4.97, 3.76, 32.04], [-2.23, 7.81, 32.1], [2.55, 7.65, 32.42], [0.27, 3.51, 32.46], [3.48, 3.54, 31.49], [-3.78, 7.6, 31.69], [0.84, 7.29, 32.5], [-1.43, 3.13, 32.45], [0.12, 4.36, 30.98], [7.06, 0.27, 30.96], [3.55, 0.22, 30.87], [6.08, 4.32, 30.84], [5.23, 0.59, 31.43], [-1.73, 4.65, 31.29]], "largest_force_eV_per_A": 0.049}, "notes_on_the_results": {"warnings": ["The slab of GaAsO₄ carries a field, by which its levels are put 0.36 eV higher at the interface than in its middle. The values are less sure for that.", "GaAsO₄'s bare levels, and so the dipole, are those of its partly filled plane, and may be far from a real surface's. So may the line-up, where the crystals hardly bond.", "The joined cell has rearranged, moving an atom of O in GaAsO₄ by 1.3 Å, and another search could end elsewhere.", "Alone, the slab of GaAsO₄ has rearranged, moving an atom of O by 1.4 Å, much as in the joined cell. Its bare levels are that slab's, and the work is measured against it."]}, "run_times": ["structure search with the learned potential PET-MAD and D3 (228 atoms): 850 s on 16 vCPUs (AMD EPYC).", "r²SCAN+rVV10 potentials and edges of a bulk crystal in our DFT code, 2 runs (6 to 18 atoms): 5 to 16 s each on 16 vCPUs (AMD EPYC, Intel Xeon).", "HSE06 band edges of a bulk crystal in our DFT code, 2 runs (6 to 18 atoms): 6 to 16 s each on 16 vCPUs (AMD EPYC).", "r²SCAN+rVV10 relaxation of a slab in our DFT code, 3 runs (108 to 228 atoms): 30 to 797 s each on 16 vCPUs (AMD EPYC, Intel Xeon).", "r²SCAN+rVV10 single point of a slab in our DFT code (228 atoms): 552 s on 60 vCPUs (Intel Xeon).", "r²SCAN+rVV10 single point of a slab in our DFT code, 2 runs (108 to 120 atoms): 198 to 200 s each on 16 vCPUs (AMD EPYC, Intel Xeon)."]}